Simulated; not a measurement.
{"formula": "Ba2CeCu2Se5", "space_group": "C2/m", "property": "orbital make-up of the electronic states", "method": {"name": "r²SCAN+rVV10, with Löwdin's projections of the states", "program": "our DFT code", "known_error": "In our tests on 61 crystals, our DFT code and VASP agreed within 0.05 eV on a centre and 1 point on a share nine times in ten, but another choice of orbitals often changes a share by 10 to 60% of itself, and typically moves a centre by 0.1 eV, or by 0.3 for an early metal's d and 0.7 for a metal's p."}, "notes": ["Our DFT code projects the states on free atoms' orbitals, made orthogonal by Löwdin's method, and our own script averages over energy, so counts and shares are approximate.", "A shell's centre is the mean energy of the middle 80% of its filled states, over all its element's atoms, and its marks are the means around their 10% and 90% points. Its count includes its share of the bonds, so a formally empty shell has one too.", "Energies are from the valence-band top, and states are counted down to −12 eV, or −17 for Ba 5p, Ce 5d and Se 4p. A shell may have gaps between its marks, so its centre is a mean and needn't be a level. Weight in a distant band can pull a mark far out, and the centre too.", "The shares of the highest filled and the lowest empty state are means over any states that are degenerate with them. Those within 0.3 eV can differ, since a flatter band nearby can outweigh that state.", "The rest of the states lies in shells that aren't named, such as most elements' outer s, or in no orbital, as between the atoms. Most metals' empty p shells aren't projected on, so their neighbours' counts and shares take in part of that weight.", "The empty d shell of Ba is projected on for the shares, and not for the counts.", "The d shells of Ba and Ce are wide enough to take in part of the neighbours' states, so their weight in the filled states can be too high.", "These states are calculated without spin–orbit coupling, which would split Ba 5p, Ce 4f and Se 4p.", "The remaining notes are on the crystal's structure and ground state.", "r²SCAN leaves the 4f electron of trivalent Ce at the Fermi level, which can make an insulator a metal. A partly filled 4f shell has several states in r²SCAN, and a calculation can end in one that is up to 0.1 eV per atom above the lowest.", "r²SCAN+rVV10 puts Cu's and Ag's filled d levels too high, so such a compound's gap is typically 0.6 to 1.1 eV too narrow, and can close."], "caution": "The crystal's structure or ground state is in some doubt; see the notes after the results.", "structure": {"cell": {"a": 14.029, "b": 4.232, "c": 9.673, "beta": 115.76}, "sites": [["Ba", "4i", 0.176, 0, 0.6983], ["Ce", "2a", 0, 0, 0], ["Cu", "4i", 0.4482, 0, 0.7092], ["Se", "2d", 0, 0.5, 0.5], ["Se", "4i", 0.1474, 0, 0.3137], ["Se", "4i", 0.3829, 0, 0.0638]], "relaxed_in": "r²SCAN+rVV10", "starting_structure": "a guess, made by putting other elements into another crystal's structure, and relaxing or resizing it with learned potentials"}, "values": {"filled_shells": {"Ba 5p": {"electrons_per_atom": 6.0, "centre_eV": -12.94, "lower_mark_eV": -13.7, "upper_mark_eV": -12.0}, "Ce 5d": {"electrons_per_atom": 2.2, "centre_eV": null, "lower_mark_eV": null, "upper_mark_eV": -1.2}, "Ce 4f": {"electrons_per_atom": 1.1, "centre_eV": -1.09, "lower_mark_eV": -2.7, "upper_mark_eV": -0.3}, "Cu 3d": {"electrons_per_atom": 9.7, "centre_eV": -2.05, "lower_mark_eV": -3.4, "upper_mark_eV": -0.8}, "Se 4p": {"electrons_per_atom": 4.9, "centre_eV": -2.65, "lower_mark_eV": -4.3, "upper_mark_eV": -0.8}}, "shares_within_0.3_eV_of_the_valence_band_top_percent": {"Se 4p": 46, "Cu 3d": 33, "Ce 4f": 11, "Ba 5d": 4, "Ce 5d": 3, "the rest": 3}, "shares_within_0.3_eV_of_the_conduction_band_bottom_percent": {"Ce 4f": 96, "Se 4p": 2, "Cu 3d": 1, "Ce 5d": 1, "Ba 5d": 1}, "shares_of_the_highest_filled_state_percent": {"Se 4p": 51, "Cu 3d": 30, "Ce 4f": 16, "Ba 5d": 2, "the rest": 2}, "shares_of_the_lowest_empty_state_percent": {"Ce 4f": 99, "the rest": 1}}, "ground_state": {"method": "r²SCAN+rVV10", "program": "our DFT code", "energy_above_hull_meV_per_atom": 0, "magnetic_order": "none"}, "notes_on_the_results": {"notes": ["Part of Ce 5d lies far down, among the s bands, which pull its lower mark down to −11.9 eV, and can pull its centre too, which comes out at −3.79 eV, so neither is given as a value.", "The highest energy at which Ba 5p holds most of the states is −12.71 eV, with no empty range between that and the next filled states.", "The remaining notes are on the crystal's structure and ground state.", "Its Ce comes out tetravalent, with no moment, which is doubtful in a compound without N, O, F or Cl: in our tests Ce was trivalent in all 30 such compounds that had a gap and a measured structure, though most of their formulas ask for that. So the real crystal, if it exists, may have moments on Ce, and then a narrower gap or none, whatever the method's usual error."]}, "run_times": {"this_property": ["Our DFT code, r²SCAN+rVV10 single point with density of states, 2 runs (10 atoms, 8×8×8 k-mesh, 15×15×15 k-mesh for the density of states): 1.9 to 2.7 min each on 16 vCPUs (AMD EPYC).", "Of these, the runs added for the analysis of the shells (methods run: r²SCAN+rVV10) used 31 vCPU-minutes.", "Of these, the runs added for the analysis of the band edges (methods run: r²SCAN+rVV10) used 43 vCPU-minutes.", "A calculation may also rest on runs that weren't added for it."]}}